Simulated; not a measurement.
{"reaction": "Hf(CH3O)3Cp + cyclo[OSiH2OSiH2] → Hf(OSiH2OSiH2(cyclo[CHCHCHCHCH]))(CH3O)3", "site": "cyclo[OSiH2OSiH2] stands for a siloxane ring of two Si. The surface is silica.", "what": "Exchange, which opens the ring. It breaks Hf–C and Si–O, and makes Hf–O and Si–C.", "abbreviations": {"Cp": "cyclopentadienyl, C5H5"}, "about": "In area-selective deposition, unwanted growth often starts at a few sites or flaws of the surface that should stay bare. This is one first reaction at such a site, of a precursor, a fragment of one, an inhibitor, a co-reactant or a by-product. The second reactant is a small molecule that stands for one site of a surface, and its other groups only cap the bonds that would go on into the solid. It's free in the gas, so it lacks the solid's stiffness, crowding and neighbouring sites, and a cap that bends round and binds can set a value or a trend. Each molecule is taken as a monomer, though some dimerise, as many of Al's do. The entropies and rates are those of two free molecules, so they don't give a chance of sticking to a surface. The reaction was listed by rule, so the same pair may react faster in another way, and its molecules may never have been made. A complex may be held by a cap, and needn't be the lowest. Formulas show which atoms were joined at the start, and no multiple bonds.", "method": {"program": "PySCF 2.15.1, in Gaussian basis sets with density fitting. Elements beyond Kr have scalar-relativistic core potentials, and lighter ones no relativity.", "search": "The learned potential OrbMol-v2 searched each molecule's shapes, conformers and spins. It sought the path from random guesses with the bonds half made, and by drawing the free molecules together, and followed each saddle down on both sides. Isomers of one complex are taken to interconvert freely.", "structures": "The lowest few forms of each molecule and the lowest path's saddles were relaxed in ωB97X-D3(BJ), in def2-TZVP with def2-SVP on C and H. So were that path's intermediates, and the reactants' complex and the deepest one where the potential binds them by over 34 kJ/mol, in one whole spin. That functional also gave the harmonic vibrations (by finite differences), the dipoles, the Mayer bond orders and the Hirshfeld charges, whose free atoms are spherical, spin-restricted Hartree–Fock ones.", "energies": "Single points on those structures in def2-TZVPD, with no counterpoise correction. ωB97M-V is the main method, and each molecule has the spin that is lowest in it. Open shells are unrestricted, and so is a singlet saddle, pair's complex or molecule with a partly filled d shell, where ωB97X-D3(BJ) finds that lower. Those states were tested for stability only in that functional, from which the others start. The d⁰ molecules of Cr, Ru and Os were tested too, unless a doubt says otherwise, but are taken as open shells only where all four functionals prefer that by 8 kJ/mol or more, since exact exchange favours it. Other singlet molecules are restricted and untested. r²SCAN has no exact exchange, and usually puts barriers too low. Spin–orbit coupling is left out, but for the levels of free O, OH and halogen atoms, which are from separate first-order PBE0 runs in our DFT code.", "thermal_terms": "Ideal gases at 1 bar, of rigid rotors with unscaled harmonic vibrations, each in one conformer. The entropy of modes under about 100 cm⁻¹ is damped by Grimme's formula. All the methods share these terms."}, "known_errors": ["Against measurements on small molecules, ωB97M-V missed three of our five marks. Its reaction enthalpies are off by 7 kJ/mol on average (8%) in 27 cases with no transition metal, which passed, and by 20 (24%) in 14 with one, which missed. Its 16 rates of abstraction are off threefold on average, which passed. Its 12 other rates are off twentyfold, and their changes between like cases by 106%, which missed. The worst are its only two of transition metals: Ti(NMe2)4 with NH3 is ten million times too slow, for no known reason, and Fe(CO)4 with H2, which changes spin, 20,000 times too fast. Its 20 activation energies are off by 7 kJ/mol (42%), which missed. In that order CCSD(T), which lacks that Ti case, is off by 6%, 16%, elevenfold, eightfold and 21%. Four more cases have no calculated rate. Nearly all the rates are of silanes and germanes, and none is of Mo, W, Ru, Rh or Ir, nor of an exchange between centres, a silylation, an addition to an oxo or a transfer of O.", "In 47 random cases with a rate, most of them small, a separate search from other random starts gave one over ten times higher in 1 (2%), by 300,000 times, and over ten times lower in 2.", "DFT refines only the potential's lowest saddle for a stage, unless that fails. ", "No site's model was checked against a measurement on a surface. So a small difference between two sites may be chance."], "molecules": {"Hf(CH3O)3Cp": {"spin": "singlet", "reacting_bonds": ["Hf–C 2.51 Å, order 0.32; summed over that group's 5 donor atoms, 1.56"], "charges_e": ["Hf +0.73"], "dipole_D": 1.52, "symmetry_number": 1}, "cyclo[OSiH2OSiH2]": {"spin": "singlet", "reacting_bonds": ["Si–O 1.68 Å, order 1.06"], "charges_e": ["Si +0.50"], "dipole_D": 0.0, "symmetry_number": 4}, "Hf(OSiH2OSiH2(cyclo[CHCHCHCHCH]))(CH3O)3": {"spin": "singlet", "reacting_bonds": ["Hf–O 1.98 Å, order 0.87", "Si–C 1.90 Å, order 0.91"], "charges_e": ["Hf +0.87", "Si +0.41"], "dipole_D": 2.24, "symmetry_number": 1}}, "the_parted_bond_in_the_product": "Hf–C 3.61 Å, order 0.05; summed over that group's 5 donor atoms, 0.10", "reaction_enthalpy_at_298_K_kJ_mol": {"ωB97M-V": -76.4, "PW6B95-D3(BJ)": -71.9, "PBE0-D3(BJ)": -80.3, "r²SCAN-D4": -80.2, "range": "8.4 kJ/mol, 11% of their mean size", "signs": "agree"}, "of_which_zero_point_kJ_mol": 1.5, "reaction_entropy_at_298_K_J_mol_K": -146.9, "ωB97M-V_reaction_free_energy_at_1_bar_kJ_mol": {"100 °C": -20.2, "200 °C": -3.7, "300 °C": 13.0, "400 °C": 29.6}, "paths": [{"whole_spin": "singlet", "tries": 312, "path": "None was found, which doesn't show that the reaction is slow."}], "run_times": ["search over shapes, conformers and spins, with the learned potential OrbMol-v2, 2 runs (26 to 34 atoms): 138 to 210 s each on 16 vCPUs (AMD EPYC).", "ωB97X-D3(BJ) relaxations and vibrations, and single points in four functionals, in PySCF (26 atoms): 2,390 s on 16 vCPUs (AMD EPYC).", "search over shapes, conformers and spins, with the learned potential OrbMol-v2 (8 atoms): 16 s on 4 vCPUs (AMD EPYC).", "ωB97X-D3(BJ) relaxations and vibrations, and single points in four functionals, in PySCF (8 atoms): 87 s on 8 vCPUs (AMD EPYC).", "ωB97X-D3(BJ) relaxations and vibrations, and single points in four functionals, in PySCF (34 atoms): 6,028 s on 32 vCPUs (AMD EPYC).", "search for a reaction's path, with the learned potential OrbMol-v2, 2 runs (34 atoms): 3,144 to 3,371 s each on 16 vCPUs (AMD EPYC)."]}